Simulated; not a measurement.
{"series": "The ideal strength of AlB2-type crystals in shear on (0 0 0 1) along [2 -1 -1 0]", "what_changes": "the crystal", "about": "These values are gathered from the members' own records, and the series may have further members that aren't given here. A pair of members is compared in the methods that have both. The methods disagree on it if two put it in opposite orders, each by more than any stated margin, and it's otherwise too close to tell if one is within that margin. Signs are counted likewise. A percentage is null where the mean size is within the margin. Agreement between methods doesn't show that they're right.", "quantities": [{"quantity": "the peak stress, in GPa", "methods_and_checks": ["The ideal strength is the first peak of the true stress against the engineering strain, along a path that keeps the cell's periodicity and the symmetry that the load leaves. It is an upper bound for a crystal with no defects, and real ones usually fail far below it. Each functional followed its own path in VASP 6.6.1 (a patched build). On the cases calculated so far, the main method missed its check against published measurements, most of them taken from abstracts or at second hand: a crystal's lowest limit in shear differed from the stress at an indenter's first pop-in by 38% (1.9 GPa) at the median of 22 crystals, and was the higher in 12, and the order was right in 83% of the pairs whose measurements differ by over 30%."], "members": [{"member": "AlB2-type TiB2", "r2SCAN": 46.6, "PBEsol": 48.5, "RPBE": 42.8}, {"member": "AlB2-type ZrB2", "note": "In r²SCAN the path becomes unstable at about 23.5% strain and 41.4 GPa, which is 97% of its highest stress, by a soft phonon at Γ. Beyond that the crystal would leave this path. It may fail there, or turn into a less symmetric form that carries more, which wasn't followed.", "r2SCAN": 42.6, "PBEsol": 44.1, "RPBE": 39.5}, {"member": "AlB2-type HfB2", "r2SCAN": 44.3, "PBEsol": 45.1, "RPBE": 40.0}], "agreement": {"margin": 0.2, "all methods": {"on_each_member's_sign": {"agree": 3, "disagree": 0}, "on_each_pair's_order": {"agree": 3, "disagree": 0}}, "PBEsol against r2SCAN": {"on_each_member's_sign": {"agree": 3, "disagree": 0}, "on_each_pair's_order": {"agree": 3, "disagree": 0}, "mean_difference": 1.4, "mean_absolute_difference_as_percent_of_the_mean_size": 3.1, "mean_absolute_difference_in_changes_between_members_as_percent_of_their_mean_size": 27.5}, "RPBE against r2SCAN": {"on_each_member's_sign": {"agree": 3, "disagree": 0}, "on_each_pair's_order": {"agree": 3, "disagree": 0}, "mean_difference": -3.73, "mean_absolute_difference_as_percent_of_the_mean_size": 8.4, "mean_absolute_difference_in_changes_between_members_as_percent_of_their_mean_size": 30.0}}}, {"quantity": "the strain at the peak, in per cent", "methods_and_checks": ["The ideal strength is the first peak of the true stress against the engineering strain, along a path that keeps the cell's periodicity and the symmetry that the load leaves. It is an upper bound for a crystal with no defects, and real ones usually fail far below it. Each functional followed its own path in VASP 6.6.1 (a patched build). On the cases calculated so far, the main method missed its check against published measurements, most of them taken from abstracts or at second hand: a crystal's lowest limit in shear differed from the stress at an indenter's first pop-in by 38% (1.9 GPa) at the median of 22 crystals, and was the higher in 12, and the order was right in 83% of the pairs whose measurements differ by over 30%."], "members": [{"member": "AlB2-type TiB2", "r2SCAN": 28.0, "PBEsol": 28.0, "RPBE": 28.0}, {"member": "AlB2-type ZrB2", "note": "In r²SCAN the path becomes unstable at about 23.5% strain and 41.4 GPa, which is 97% of its highest stress, by a soft phonon at Γ. Beyond that the crystal would leave this path. It may fail there, or turn into a less symmetric form that carries more, which wasn't followed.", "r2SCAN": 28.0, "PBEsol": 28.0, "RPBE": 28.0}, {"member": "AlB2-type HfB2", "r2SCAN": 28.0, "PBEsol": 28.0, "RPBE": 28.0}], "agreement": {"margin": 2.0, "all methods": {"on_each_member's_sign": {"agree": 3, "disagree": 0}, "on_each_pair's_order": {"agree": 0, "disagree": 0, "too_close_to_tell": 3}}, "PBEsol against r2SCAN": {"on_each_member's_sign": {"agree": 3, "disagree": 0}, "on_each_pair's_order": {"agree": 0, "disagree": 0, "too_close_to_tell": 3}, "mean_difference": 0.0, "mean_absolute_difference_as_percent_of_the_mean_size": 0.0, "mean_absolute_difference_in_changes_between_members_as_percent_of_their_mean_size": null}, "RPBE against r2SCAN": {"on_each_member's_sign": {"agree": 3, "disagree": 0}, "on_each_pair's_order": {"agree": 0, "disagree": 0, "too_close_to_tell": 3}, "mean_difference": 0.0, "mean_absolute_difference_as_percent_of_the_mean_size": 0.0, "mean_absolute_difference_in_changes_between_members_as_percent_of_their_mean_size": null}}}]}